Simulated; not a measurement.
{"material": "Fm-3m ZrO₂(111) on P6₃/mmc WS₂(0001)", "family": "junctions of semiconductors and insulators", "design": {"substrate": "WS2", "film": "ZrO2 Fm-3m", "fit": 1}, "method": "One abrupt interface between two stoichiometric slabs in vacuum, at 0 K, with the film strained to the substrate. Indices are on the axes of each space group's standard setting. Each crystal was relaxed beforehand in r²SCAN+rVV10 in VASP. The learned potential PET-MAD ranked its faces and endings, and with D3 chose the arrangement, and but for magnetic metals and some other magnets set the film's thinning and inner displacements and each slab's far face, which DFT holds as they are. r²SCAN+rVV10 in our DFT code (PAW, 480 eV, dipole correction) relaxed up to 6 Å on each side of the interface, and the same atoms of each slab alone, for up to three pairs of endings. The values are those of the pair with the highest work of separation less the cost of its two cuts, which is the potential's less what the bare slabs gain in DFT. Band edges are those of the unstrained bulk crystals in HSE06, plus any spin–orbit shift from r²SCAN in VASP, lined up by the atoms' potentials in each slab's middle, and followed to the interface along any field there.", "check_against_measurements": {"summary": "The valence offsets were compared with published measurements on 103 pairs, whatever face was measured, and the conduction offsets on 40, many of them derived from measured gaps. They were 0.91 and 0.93 eV off (root mean square). Half of the valence offsets were within 0.38 eV, but 19 missed by over 1 eV, and the worst by 3.9 eV. Sorted afterwards, those with a face that is said to be made neutral by a partly filled plane, or with a warning of a field, did no better than predicting no change, and those with a gap of over 6 eV were about 1.2 eV off. The work and the dipole are unchecked. About a fifth of the library was added after this comparison: most of its magnets, ordered alloys and semimetals, every crystal of over 24 atoms, and those with Pr, Nd or a noble gas.", "properties": {"valence offset": {"bar": "missed, with a mean error in a change of 0.92 eV, against a bar of 0.35 and 1.76 for predicting no change", "least_change_taken_as_resolved": "0.95 eV"}, "conduction offset": {"bar": "missed, with a mean error in a change of 0.70 eV, against a bar of 0.35 and 1.42 for predicting no change", "least_change_taken_as_resolved": "0.95 eV"}}}, "known_limit": "Our DFT code often warns that a k-mesh, which is shifted off Γ, lacks the crystal's symmetry. For 107 bulk crystals with that warning, the HSE06 gaps were within 0.1 eV of VASP's. Its effect on the slabs is untested.", "warnings": ["Nothing tests how far the two crystals would react in time, or whether this interface could be grown. Other faces, endings or oxygen contents can give very different values."], "substrate": {"formula": "WS2", "space_group": "P6_3/mmc", "lattice_lengths_A": [3.167, 3.167, 12.419], "face": "(0001)", "cells_in_the_ending": 1, "outer_planes_before_relaxing": "S, W at 1.6 Å", "on_the_relaxed_bare_face": "each element's outermost atom lies at a depth of 0.0 Å for S and 1.6 Å for W", "hse06_gap_eV": 1.5, "r2scan_rvv10_gap_without_spin_orbit_coupling_eV": 1.11, "spin_orbit_coupling_included": true, "bare_ionisation_energy_eV": 5.46, "bare_electron_affinity_eV": 3.95}, "film": {"formula": "ZrO2", "space_group": "Fm-3m", "lattice_lengths_A": [5.081, 5.081, 5.081], "face": "(111)", "cells_in_the_ending": 1, "outer_planes_before_relaxing": "O, Zr at 0.7 Å, O at 1.5 Å, O at 2.9 Å", "on_the_relaxed_bare_face": "each element's outermost atom lies at a depth of 0.0 Å for O and 0.7 Å for Zr", "note": "The lattice lengths are the unstrained crystal's, and the bare levels the strained film's.", "hse06_gap_eV": 5.0, "r2scan_rvv10_gap_without_spin_orbit_coupling_eV": 3.89, "spin_orbit_coupling_included": true, "bare_ionisation_energy_eV": 7.76, "bare_electron_affinity_eV": 2.77}, "fit": "3 cells of ZrO₂(111) on 4 of WS₂(0001), with [11-2] along [11-20], in 34.8 Å² and 111 atoms; the film is strained by +1.8% and +1.8% in the plane and −1.7% along its normal", "values": {"valence_offset_eV": -2.23, "conduction_offset_eV": 1.26, "work_of_separation_J_per_m2": 0.36, "shortest_distance_across_A": 3.06, "interface_dipole_eV": 0.07, "alignment": "straddling (type I), with the lower conduction edge in WS₂ and the higher valence edge in WS₂"}, "standard_errors": {}, "definitions": {"valence_offset_eV": "The film's valence edge less the substrate's.", "conduction_offset_eV": "The film's conduction edge less the substrate's.", "work_of_separation_J_per_m2": "The energy to part the interface into two relaxed slabs, with the film still strained.", "shortest_distance_across_A": "The shortest distance between an atom of the substrate and one of the film.", "interface_dipole_eV": "How far joining raises the film's levels against the substrate's, from where a common vacuum level puts them."}, "search": ["the learned potential PET-MAD, with D3's dispersion, relaxed 32 placings, and has a work of separation of 0.44 J/m² for this one", "WS₂ ends, before relaxing and in one cell of its face, in S, W at 1.6 Å", "ZrO₂ ends, before relaxing and in one cell of its face, in O, Zr at 0.7 Å, O at 1.5 Å, O at 2.9 Å"], "other_endings": [], "bonding": "shortest distance across 3.06 Å (O–S, the film's atom first); contacts within 1.17 times their covalent radii and 0.7 Å of both atoms' shortest: none", "structure": {"cell_A": [[6.335, 0.0, 0.0], [-3.167, 5.486, 0.0], [0.0, 0.0, 57.6]], "symbols": "S W S S W S S W S S W S S W S S W S S W S S W S S W S S W S S W S S W S S W S S W S S W S S W S O Zr O O Zr O O Zr O O Zr O O Zr O O Zr O O Zr O O Zr O O Zr O O Zr O O Zr O O Zr O O Zr O O Zr O O Zr O O Zr O O Zr O O Zr O O Zr O O Zr O O Zr O", "substrate_atoms": 48, "positions_from_the_learned_potential_A": [[1.58, 0.91, 7.23], [-0.0, 1.83, 8.79], [1.58, 0.91, 10.36], [-0.0, 1.83, 13.41], [1.58, 0.91, 14.97], [-0.0, 1.83, 16.53], [1.58, 0.91, 19.62], [-0.0, 1.83, 21.18], [1.58, 0.91, 22.74], [0.01, 1.84, 25.8], [1.59, 0.92, 27.36], [0.01, 1.85, 28.92], [0.0, 3.66, 7.23], [-1.58, 4.57, 8.79], [0.0, 3.66, 10.36], [-1.58, 4.57, 13.41], [-0.0, 3.66, 14.97], [-1.58, 4.57, 16.53], [-0.0, 3.66, 19.62], [-1.58, 4.57, 21.18], [-0.0, 3.66, 22.74], [-1.58, 4.57, 25.8], [0.0, 3.67, 27.37], [-1.59, 4.57, 28.92], [4.75, 0.91, 7.23], [3.17, 1.83, 8.79], [4.75, 0.91, 10.36], [3.17, 1.83, 13.41], [4.75, 0.91, 14.97], [3.17, 1.83, 16.53], [4.75, 0.91, 19.62], [3.17, 1.83, 21.18], [4.75, 0.91, 22.74], [3.18, 1.83, 25.8], [4.76, 0.91, 27.37], [3.18, 1.82, 28.92], [3.17, 3.66, 7.23], [1.58, 4.57, 8.79], [3.17, 3.66, 10.36], [1.58, 4.57, 13.41], [3.17, 3.66, 14.97], [1.58, 4.57, 16.53], [3.17, 3.66, 19.62], [1.58, 4.57, 21.18], [3.17, 3.66, 22.74], [1.59, 4.57, 25.8], [3.17, 3.65, 27.37], [1.59, 4.57, 28.93], [0.6, 2.74, 50.37], [1.65, 4.56, 49.61], [-0.46, 4.57, 48.9], [1.65, 4.57, 47.5], [-0.47, 4.57, 46.78], [0.6, 2.74, 46.08], [-0.46, 4.57, 44.6], [0.6, 2.74, 43.9], [1.65, 4.57, 43.19], [0.6, 2.74, 41.72], [1.65, 4.57, 41.01], [-0.46, 4.57, 40.3], [1.65, 4.57, 38.84], [-0.46, 4.57, 38.13], [0.59, 2.74, 37.42], [-0.44, 4.58, 35.94], [0.61, 2.75, 35.25], [1.65, 4.57, 34.45], [0.49, 2.69, 33.12], [1.65, 4.57, 32.31], [-0.37, 4.65, 31.65], [-2.57, 4.57, 50.37], [1.65, 0.91, 49.61], [-0.46, 0.91, 48.9], [1.65, 0.91, 47.5], [-0.47, 0.91, 46.78], [-2.57, 4.57, 46.08], [-0.46, 0.91, 44.6], [-2.57, 4.57, 43.9], [1.65, 0.91, 43.19], [-2.57, 4.57, 41.72], [1.65, 0.91, 41.01], [-0.46, 0.91, 40.3], [1.65, 0.91, 38.84], [-0.46, 0.91, 38.13], [-2.57, 4.57, 37.42], [-0.46, 0.89, 35.94], [-2.59, 4.58, 35.25], [1.65, 0.92, 34.51], [-2.47, 4.52, 33.13], [1.65, 0.91, 32.41], [-0.44, 0.78, 31.66], [3.77, 0.92, 50.37], [-1.52, 2.74, 49.61], [2.71, 2.74, 48.9], [-1.51, 2.74, 47.5], [2.7, 2.74, 46.78], [3.76, 0.91, 46.08], [2.71, 2.74, 44.6], [3.76, 0.91, 43.9], [-1.52, 2.74, 43.19], [3.76, 0.91, 41.72], [-1.52, 2.74, 41.01], [2.71, 2.74, 40.3], [-1.52, 2.74, 38.84], [2.71, 2.74, 38.13], [3.76, 0.91, 37.42], [2.68, 2.75, 35.94], [3.76, 0.9, 35.25], [-1.52, 2.74, 34.61], [3.77, 1.02, 33.12], [-1.52, 2.74, 32.51], [2.6, 2.79, 31.67]], "relaxed_positions_A": [[1.58, 0.91, 7.23], [-0.0, 1.83, 8.79], [1.58, 0.91, 10.36], [0.0, 1.83, 13.41], [1.58, 0.91, 14.97], [0.0, 1.83, 16.53], [1.58, 0.91, 19.62], [0.0, 1.83, 21.18], [1.58, 0.91, 22.74], [0.01, 1.83, 25.79], [1.59, 0.92, 27.35], [0.01, 1.84, 28.91], [0.0, 3.66, 7.23], [-1.58, 4.57, 8.79], [0.0, 3.66, 10.36], [-1.58, 4.57, 13.41], [0.0, 3.66, 14.97], [-1.58, 4.57, 16.53], [0.0, 3.66, 19.62], [-1.58, 4.57, 21.18], [0.0, 3.66, 22.74], [-1.58, 4.57, 25.79], [0.0, 3.66, 27.35], [-1.59, 4.57, 28.91], [4.75, 0.91, 7.23], [3.17, 1.83, 8.79], [4.75, 0.91, 10.36], [3.17, 1.83, 13.41], [4.75, 0.91, 14.97], [3.17, 1.83, 16.53], [4.75, 0.91, 19.62], [3.17, 1.83, 21.18], [4.75, 0.91, 22.74], [3.18, 1.82, 25.79], [4.76, 0.91, 27.35], [3.18, 1.82, 28.91], [3.17, 3.66, 7.23], [1.58, 4.57, 8.79], [3.17, 3.66, 10.36], [1.58, 4.57, 13.41], [3.17, 3.66, 14.97], [1.58, 4.57, 16.53], [3.17, 3.66, 19.62], [1.58, 4.57, 21.18], [3.17, 3.66, 22.74], [1.59, 4.57, 25.79], [3.17, 3.65, 27.35], [1.59, 4.57, 28.92], [0.6, 2.74, 50.45], [1.65, 4.56, 49.69], [-0.46, 4.57, 48.98], [1.65, 4.57, 47.58], [-0.47, 4.57, 46.86], [0.59, 2.74, 46.16], [-0.46, 4.57, 44.69], [0.59, 2.74, 43.98], [1.65, 4.57, 43.27], [0.59, 2.74, 41.8], [1.65, 4.57, 41.09], [-0.46, 4.57, 40.38], [1.65, 4.57, 38.92], [-0.46, 4.57, 38.21], [0.59, 2.74, 37.5], [-0.45, 4.58, 36.03], [0.6, 2.75, 35.32], [1.65, 4.57, 34.55], [0.5, 2.7, 33.21], [1.65, 4.57, 32.41], [-0.39, 4.64, 31.76], [-2.57, 4.57, 50.45], [1.65, 0.91, 49.69], [-0.46, 0.91, 48.98], [1.65, 0.91, 47.58], [-0.47, 0.91, 46.86], [-2.57, 4.57, 46.16], [-0.46, 0.91, 44.69], [-2.57, 4.57, 43.98], [1.65, 0.91, 43.27], [-2.58, 4.57, 41.8], [1.65, 0.91, 41.09], [-0.46, 0.91, 40.38], [1.65, 0.91, 38.92], [-0.46, 0.91, 38.21], [-2.58, 4.57, 37.5], [-0.46, 0.89, 36.03], [-2.59, 4.57, 35.32], [1.65, 0.91, 34.6], [-2.5, 4.52, 33.21], [1.65, 0.91, 32.49], [-0.44, 0.81, 31.76], [3.76, 0.92, 50.45], [-1.52, 2.73, 49.69], [2.71, 2.74, 48.98], [-1.52, 2.74, 47.58], [2.7, 2.74, 46.86], [3.76, 0.91, 46.16], [2.7, 2.74, 44.69], [3.76, 0.91, 43.98], [-1.52, 2.74, 43.27], [3.76, 0.91, 41.8], [-1.52, 2.74, 41.09], [2.7, 2.74, 40.38], [-1.52, 2.74, 38.92], [2.7, 2.74, 38.21], [3.76, 0.91, 37.5], [2.68, 2.75, 36.03], [3.76, 0.9, 35.32], [-1.52, 2.74, 34.69], [3.77, 1.01, 33.21], [-1.52, 2.74, 32.59], [2.6, 2.77, 31.76]], "largest_force_eV_per_A": 0.055}, "run_times": ["structure search with the learned potential PET-MAD and D3 (111 atoms): 259 s on 16 vCPUs (AMD EPYC).", "r²SCAN+rVV10 potentials and edges of a bulk crystal in our DFT code, 2 runs (3 to 6 atoms): 3 to 7 s each on 16 vCPUs (AMD EPYC).", "HSE06 band edges of a bulk crystal in our DFT code, 2 runs (3 to 6 atoms): 7 to 10 s each on 16 vCPUs (AMD EPYC, Intel Xeon).", "r²SCAN+rVV10 relaxation of a slab in our DFT code, 3 runs (48 to 111 atoms): 30 to 319 s each on 16 vCPUs (AMD EPYC).", "r²SCAN+rVV10 single point of a slab in our DFT code, 3 runs (48 to 111 atoms): 28 to 193 s each on 16 vCPUs (AMD EPYC, Intel Xeon)."]}